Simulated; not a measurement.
{"formula": "Fr2NaCuF6", "space_group": "Fm-3m", "property": "band gap", "method": {"name": "HSE06, without phonons or spin–orbit coupling, but for the values that name the coupling", "program": "dft", "known_error": "In our tests on 44 magnetic insulators of 3d metals, HSE06 missed the measured gap, mostly an edge of absorption, by 0.7 eV on average, and was usually too wide."}, "notes": ["Whether the gap is direct is judged in the zone of the magnetic cell, which is twice as large as the crystal's primitive cell and folds its bands.", "Excitations within a partly filled d shell can absorb light far below this gap.", "That is with the moments along c, and is only an estimate, since a magnet's band edges may be other states in the two methods.", "The remaining notes are on the crystal's structure and ground state.", "Nearly all the compounds of Fr from which the hull is built are copies of like elements' compounds, so a missing competing phase is likelier than usual.", "r²SCAN can choose the wrong magnetic order, or give one to a crystal that really has none."], "values": {"band_gap_eV": 3.73, "gap_type": "indirect", "least_direct_gap_eV": 3.8, "band_gap_with_spin_orbit_eV": 3.29}, "structure": {"cell": {"a": 8.812}, "sites": [["Fr", "8c", 0.25, 0.25, 0.25], ["Na", "4a", 0, 0, 0], ["Cu", "4b", 0.5, 0.5, 0.5], ["F", "24e", 0.282, 0, 0]], "relaxed_in": "r²SCAN", "starting_structure": "a guess, made by putting other elements into another crystal's structure, with its cell estimated from like compounds, by learned potentials and a fit to DFT's volumes"}, "ground_state": {"method": "r²SCAN", "program": "dft", "energy_above_hull_meV_per_atom": 0, "band_gap_eV": 2.1, "band_gap_with_spin_orbit_eV": 1.66, "magnetic_order": "antiferromagnetic"}, "notes_on_the_results": {"notes": ["The gap with spin–orbit coupling is HSE06's, less the 0.44 eV that the coupling takes from the gap in r²SCAN on this structure."]}, "run_times": {"this_property": ["HSE06 single point with band energies (20 atoms, 18 k-points, bands at 4 k-points, spin-polarised): 19 s on 32 vCPUs (Intel Xeon)."]}}